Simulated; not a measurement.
{"formula": "CaZrI6", "space_group": "C2/c", "property": "Bader charges", "method": {"name": "r²SCAN+rVV10, with Bader's analysis of the density", "program": "our DFT code", "known_error": "In our tests on over 100 crystals, our DFT code's and VASP's mean charges of an element differed by 0.01 e in the median, and by about 0.3 e at most, in perchlorates, where our DFT code's match a calculation with all the electrons."}, "notes": ["A Bader charge is not an oxidation state: in a salt it's usually smaller, and in an alloy it also counts how the atoms share the space.", "Our own script averages the atoms' charges, and gives any maximum of the density on a bond between two like atoms of a non-metal or metalloid to those atoms.", "The values leave out spin–orbit coupling.", "The remaining notes are on the crystal's structure and ground state.", "The gap of a halide in r²SCAN+rVV10 is typically 25 to 35% too narrow, by our tests.", "With spin–orbit coupling a gap in r²SCAN+rVV10 is usually too narrow, so it needn't be nearer the real one than the gap without."], "values": {"mean_charges_e": {"Ca": 1.51, "Zr": 2.05, "I": -0.59}, "mean_basin_volumes_Å3": {"Ca": 14.3, "Zr": 14.3, "I": 49.5}}, "structure": {"cell": {"a": 7.443, "b": 12.843, "c": 13.956, "beta": 100.3}, "sites": [["Ca", "4e", 0, 0.0831, 0.25], ["Zr", "4e", 0, 0.417, 0.25], ["I", "8f", 0.1118, 0.4253, 0.6276], ["I", "8f", 0.117, 0.2619, 0.1255], ["I", "8f", 0.1468, 0.0855, 0.6255]], "relaxed_in": "r²SCAN+rVV10", "starting_structure": "a guess, made by putting other elements into another crystal's structure, and relaxing or resizing it with learned potentials"}, "ground_state": {"method": "r²SCAN+rVV10", "program": "our DFT code", "energy_above_hull_meV_per_atom": 5, "magnetic_order": "none"}, "run_times": {"this_property": ["Our DFT code, r²SCAN+rVV10 single point with Bader charges (16 atoms, 60 k-points): 43 s on 16 vCPUs (Intel Xeon)."]}}